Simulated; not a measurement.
{"series": "Clusters of 5 atoms on bare wurtzite ZnO(10-10)", "what_changes": "the metal", "about": "These values are gathered from the members' own records, and the series may have further members that aren't given here. A pair of members is compared in the methods that have both. The methods disagree on it if two put it in opposite orders, each by more than any stated margin, and it's otherwise too close to tell if one is within that margin. Signs are counted likewise. A percentage is null where the mean size is within the margin. Agreement between methods doesn't show that they're right.", "quantities": [{"quantity": "heaped less flat, for the whole cluster (positive if flat is lower), in eV", "methods_and_checks": ["Slab DFT in our DFT code, on the lowest flat and heaped clusters that a search with learned potentials and DFT found. Each semilocal method relaxed those, and any hybrid's or VASP's values are single points. A positive binding is a gain. One that breaks or much stretches a bond of the slab counts as reacted, and is used only where no other was found, or where most clusters react. A cluster is heaped if an atom sits on top of others, or stands over 1.2 Å above one and clearly further from the slab, so an upright one counts. Any other is called flat, and can be tilted, puckered or even three-dimensional. Either may be a saddle. This method missed our own marks against measurements. In r²SCAN+rVV10, dimers' binding on metals had a median error of 47% (0.09 eV; always guessing the measured median gives 34%), too strong in 6 of 14, with the right sign in 10 of 11 changes over 0.1 eV. Lone atoms' binding, nearly all on metals, had a median error of 26% (0.53 eV; always guessing the measured median gives 15%), too strong in 21 of 26, with the right sign in 48 of 62 changes over 0.1 eV. Whether the flat cluster of six is the lower gave the observed wetting in 50 of 59 pairs, and wrongly said 'wets' in 9 and 'does not wet' in 0, while guessing that metals alone are wetted gets 50. No nitride, silica or passivated face was among these. The search can miss a form's lowest cluster, and the slab, its mesh or a sheet's cell can be too small. A search of twice the effort from another seed, on 25 random pairs whose surface mostly stays intact, ended over 0.1 eV lower for 8 of 129 structures and as much higher for 1 (by at most 1.2 eV, or 11% of that one's binding against free atoms). It found 6 forms that the first hadn't, and missed 3. With a denser mesh (and a metal one layer thicker) or a wider sheet, the binding per atom of 12 clusters of four against free atoms moved by at most 0.09 eV (2%). Heaped less flat moved by at most 0.11 eV (10% of its mean size), but for one case whose new search missed the lowest heap, by 2.0 eV."], "members": [{"member": "Ag", "r²SCAN+rVV10": 0.58, "PBEsol": 0.49, "rev-vdW-DF2": 0.48}, {"member": "Au", "note": "Its own record lists doubts.", "r²SCAN+rVV10": 0.1, "PBEsol": 0.09, "rev-vdW-DF2": 0.03}, {"member": "Co", "note": "A reacted structure lies 0.5 eV lower in r²SCAN+rVV10. In PBEsol and rev-vdW-DF2 its lone adatom is another, from a wider search. Its own record lists doubts.", "r²SCAN+rVV10": 0.04, "PBEsol": -0.56, "rev-vdW-DF2": -0.38}, {"member": "Cu", "r²SCAN+rVV10": 0.42, "PBEsol": 0.29, "rev-vdW-DF2": 0.35}, {"member": "Fe", "note": "In PBEsol and rev-vdW-DF2 its lone adatom is another, from a wider search. Its own record lists doubts.", "r²SCAN+rVV10": 0.35, "PBEsol": -0.17, "rev-vdW-DF2": -0.1}, {"member": "Ir", "note": "Its flat form's atoms differ in height by 1.5 Å, so that form isn't a level layer. A reacted structure lies 0.9 eV lower in r²SCAN+rVV10. Its own record lists doubts.", "r²SCAN+rVV10": 0.27, "PBEsol": 0.31, "rev-vdW-DF2": 0.27}, {"member": "Mn", "note": "Its flat form's atoms differ in height by 0.9 Å, so that form isn't a level layer. Its own record lists doubts.", "r²SCAN+rVV10": 0.74, "PBEsol": 0.12, "rev-vdW-DF2": 0.32}, {"member": "Nb", "note": "Its flat form's atoms differ in height by 0.8 Å, so that form isn't a level layer. A reacted structure lies 4.3 eV lower in r²SCAN+rVV10. Its own record lists doubts.", "r²SCAN+rVV10": 0.07, "PBEsol": -0.56, "rev-vdW-DF2": -0.33}, {"member": "Ni", "note": "Its own record lists doubts.", "r²SCAN+rVV10": 0.28, "PBEsol": -0.46, "rev-vdW-DF2": -0.3}, {"member": "Pd", "note": "Its flat form's atoms differ in height by 0.9 Å, so that form isn't a level layer. Its own record lists doubts.", "r²SCAN+rVV10": -0.18, "PBEsol": -0.06, "rev-vdW-DF2": -0.04}, {"member": "Pt", "note": "Its flat form's atoms differ in height by 1.0 Å, so that form isn't a level layer. Its own record lists doubts.", "r²SCAN+rVV10": -0.07, "PBEsol": -0.03, "rev-vdW-DF2": -0.08}, {"member": "Re", "note": "Its flat form's atoms differ in height by 1.4 Å, so that form isn't a level layer. A reacted structure lies 2.3 eV lower in r²SCAN+rVV10. Its own record lists doubts.", "r²SCAN+rVV10": -1.09, "PBEsol": -1.89, "rev-vdW-DF2": -1.51}, {"member": "Rh", "note": "Its flat form's atoms differ in height by 1.5 Å, so that form isn't a level layer. Its own record lists doubts.", "r²SCAN+rVV10": -0.02, "PBEsol": 0.01, "rev-vdW-DF2": 0.08}, {"member": "Ru", "note": "Its flat form's atoms differ in height by 1.0 Å, so that form isn't a level layer. In PBEsol its lone adatom is another, from a wider search. Its own record lists doubts.", "r²SCAN+rVV10": -0.08, "PBEsol": -0.47, "rev-vdW-DF2": -0.15}, {"member": "Sb", "note": "Its flat form's atoms differ in height by 0.9 Å, so that form isn't a level layer.", "r²SCAN+rVV10": -0.04, "PBEsol": -0.01, "rev-vdW-DF2": -0.05}, {"member": "W", "note": "Its flat form's atoms differ in height by 1.3 Å, so that form isn't a level layer. A reacted structure lies 1.8 eV lower in r²SCAN+rVV10. Its own record lists doubts.", "r²SCAN+rVV10": -0.98, "PBEsol": -1.46}, {"member": "Zn", "r²SCAN+rVV10": 0.35, "PBEsol": 0.22, "rev-vdW-DF2": 0.05}], "agreement": {"margin": 0.05, "all methods": {"on_each_member's_sign": {"agree": 7, "disagree": 3, "too_close_to_tell": 7}, "on_each_pair's_order": {"agree": 90, "disagree": 28, "too_close_to_tell": 18}}, "PBEsol against r²SCAN+rVV10": {"on_each_member's_sign": {"agree": 10, "disagree": 3, "too_close_to_tell": 4}, "on_each_pair's_order": {"agree": 95, "disagree": 27, "too_close_to_tell": 14}, "mean_difference": -0.287, "mean_absolute_difference_as_percent_of_the_mean_size": 95.4, "mean_absolute_difference_in_changes_between_members_as_percent_of_their_mean_size": 72.8}, "rev-vdW-DF2 against r²SCAN+rVV10": {"on_each_member's_sign": {"agree": 7, "disagree": 3, "too_close_to_tell": 6}, "on_each_pair's_order": {"agree": 77, "disagree": 23, "too_close_to_tell": 20}, "mean_difference": -0.193, "mean_absolute_difference_as_percent_of_the_mean_size": 76.1, "mean_absolute_difference_in_changes_between_members_as_percent_of_their_mean_size": 61.1}}}, {"quantity": "binding per atom, against lone adatoms, in eV", "methods_and_checks": ["Slab DFT in our DFT code, on the lowest flat and heaped clusters that a search with learned potentials and DFT found. Each semilocal method relaxed those, and any hybrid's or VASP's values are single points. A positive binding is a gain. One that breaks or much stretches a bond of the slab counts as reacted, and is used only where no other was found, or where most clusters react. A cluster is heaped if an atom sits on top of others, or stands over 1.2 Å above one and clearly further from the slab, so an upright one counts. Any other is called flat, and can be tilted, puckered or even three-dimensional. Either may be a saddle. This method missed our own marks against measurements. In r²SCAN+rVV10, dimers' binding on metals had a median error of 47% (0.09 eV; always guessing the measured median gives 34%), too strong in 6 of 14, with the right sign in 10 of 11 changes over 0.1 eV. Lone atoms' binding, nearly all on metals, had a median error of 26% (0.53 eV; always guessing the measured median gives 15%), too strong in 21 of 26, with the right sign in 48 of 62 changes over 0.1 eV. Whether the flat cluster of six is the lower gave the observed wetting in 50 of 59 pairs, and wrongly said 'wets' in 9 and 'does not wet' in 0, while guessing that metals alone are wetted gets 50. No nitride, silica or passivated face was among these. The search can miss a form's lowest cluster, and the slab, its mesh or a sheet's cell can be too small. A search of twice the effort from another seed, on 25 random pairs whose surface mostly stays intact, ended over 0.1 eV lower for 8 of 129 structures and as much higher for 1 (by at most 1.2 eV, or 11% of that one's binding against free atoms). It found 6 forms that the first hadn't, and missed 3. With a denser mesh (and a metal one layer thicker) or a wider sheet, the binding per atom of 12 clusters of four against free atoms moved by at most 0.09 eV (2%). Heaped less flat moved by at most 0.11 eV (10% of its mean size), but for one case whose new search missed the lowest heap, by 2.0 eV."], "members": [{"member": "Ag", "r²SCAN+rVV10": 0.9, "PBEsol": 0.99, "rev-vdW-DF2": 0.83}, {"member": "Au", "note": "Its own record lists doubts.", "r²SCAN+rVV10": 0.98, "PBEsol": 1.12, "rev-vdW-DF2": 0.94}, {"member": "Co", "note": "A reacted structure lies 0.5 eV lower in r²SCAN+rVV10. In PBEsol and rev-vdW-DF2 its lone adatom is another, from a wider search. Its own record lists doubts.", "r²SCAN+rVV10": 0.79, "PBEsol": 0.95, "rev-vdW-DF2": 0.92}, {"member": "Cu", "r²SCAN+rVV10": 0.88, "PBEsol": 0.99, "rev-vdW-DF2": 0.82}, {"member": "Fe", "note": "In PBEsol and rev-vdW-DF2 its lone adatom is another, from a wider search. Its own record lists doubts.", "r²SCAN+rVV10": 0.7, "PBEsol": 0.89, "rev-vdW-DF2": 0.84}, {"member": "Ir", "note": "Its flat form's atoms differ in height by 1.5 Å, so that form isn't a level layer. A reacted structure lies 0.9 eV lower in r²SCAN+rVV10. Its own record lists doubts.", "r²SCAN+rVV10": 2.25, "PBEsol": 2.62, "rev-vdW-DF2": 2.36}, {"member": "Mn", "note": "Its flat form's atoms differ in height by 0.9 Å, so that form isn't a level layer. Its own record lists doubts.", "r²SCAN+rVV10": 0.23, "PBEsol": 0.3, "rev-vdW-DF2": 0.13}, {"member": "Nb", "note": "Its flat form's atoms differ in height by 0.8 Å, so that form isn't a level layer. A reacted structure lies 4.3 eV lower in r²SCAN+rVV10. Its own record lists doubts.", "r²SCAN+rVV10": 1.46, "PBEsol": 1.86, "rev-vdW-DF2": 1.55}, {"member": "Ni", "note": "Its own record lists doubts.", "r²SCAN+rVV10": 0.85, "PBEsol": 1.02, "rev-vdW-DF2": 0.93}, {"member": "Pd", "note": "Its flat form's atoms differ in height by 0.9 Å, so that form isn't a level layer. Its own record lists doubts.", "r²SCAN+rVV10": 0.9, "PBEsol": 0.98, "rev-vdW-DF2": 0.81}, {"member": "Pt", "note": "Its flat form's atoms differ in height by 1.0 Å, so that form isn't a level layer. Its own record lists doubts.", "r²SCAN+rVV10": 1.38, "PBEsol": 1.54, "rev-vdW-DF2": 1.34}, {"member": "Re", "note": "Its flat form's atoms differ in height by 1.4 Å, so that form isn't a level layer. A reacted structure lies 2.3 eV lower in r²SCAN+rVV10. Its own record lists doubts.", "r²SCAN+rVV10": 2.86, "PBEsol": 3.82, "rev-vdW-DF2": 3.47}, {"member": "Rh", "note": "Its flat form's atoms differ in height by 1.5 Å, so that form isn't a level layer. Its own record lists doubts.", "r²SCAN+rVV10": 1.45, "PBEsol": 1.76, "rev-vdW-DF2": 1.59}, {"member": "Ru", "note": "Its flat form's atoms differ in height by 1.0 Å, so that form isn't a level layer. In PBEsol its lone adatom is another, from a wider search. Its own record lists doubts.", "r²SCAN+rVV10": 1.81, "PBEsol": 2.6, "rev-vdW-DF2": 2.35}, {"member": "Sb", "note": "Its flat form's atoms differ in height by 0.9 Å, so that form isn't a level layer.", "r²SCAN+rVV10": 0.91, "PBEsol": 1.05, "rev-vdW-DF2": 0.89}, {"member": "W", "note": "Its flat form's atoms differ in height by 1.3 Å, so that form isn't a level layer. A reacted structure lies 1.8 eV lower in r²SCAN+rVV10. Its own record lists doubts.", "r²SCAN+rVV10": 2.69, "PBEsol": 3.5, "rev-vdW-DF2": 3.14}, {"member": "Zn", "r²SCAN+rVV10": 0.12, "PBEsol": 0.15, "rev-vdW-DF2": -0.01}], "agreement": {"margin": 0.04, "all methods": {"on_each_member's_sign": {"agree": 16, "disagree": 0, "too_close_to_tell": 1}, "on_each_pair's_order": {"agree": 114, "disagree": 5, "too_close_to_tell": 17}}, "PBEsol against r²SCAN+rVV10": {"on_each_member's_sign": {"agree": 17, "disagree": 0}, "on_each_pair's_order": {"agree": 121, "disagree": 0, "too_close_to_tell": 15}, "mean_difference": 0.293, "mean_absolute_difference_as_percent_of_the_mean_size": 23.5, "mean_absolute_difference_in_changes_between_members_as_percent_of_their_mean_size": 34.2}, "rev-vdW-DF2 against r²SCAN+rVV10": {"on_each_member's_sign": {"agree": 16, "disagree": 0, "too_close_to_tell": 1}, "on_each_pair's_order": {"agree": 114, "disagree": 5, "too_close_to_tell": 17}, "mean_difference": 0.102, "mean_absolute_difference_as_percent_of_the_mean_size": 13.4, "mean_absolute_difference_in_changes_between_members_as_percent_of_their_mean_size": 27.9}}}, {"quantity": "energy per atom over the bulk metal, in eV", "methods_and_checks": ["Slab DFT in our DFT code, on the lowest flat and heaped clusters that a search with learned potentials and DFT found. Each semilocal method relaxed those, and any hybrid's or VASP's values are single points. A positive binding is a gain. One that breaks or much stretches a bond of the slab counts as reacted, and is used only where no other was found, or where most clusters react. A cluster is heaped if an atom sits on top of others, or stands over 1.2 Å above one and clearly further from the slab, so an upright one counts. Any other is called flat, and can be tilted, puckered or even three-dimensional. Either may be a saddle. This method missed our own marks against measurements. In r²SCAN+rVV10, dimers' binding on metals had a median error of 47% (0.09 eV; always guessing the measured median gives 34%), too strong in 6 of 14, with the right sign in 10 of 11 changes over 0.1 eV. Lone atoms' binding, nearly all on metals, had a median error of 26% (0.53 eV; always guessing the measured median gives 15%), too strong in 21 of 26, with the right sign in 48 of 62 changes over 0.1 eV. Whether the flat cluster of six is the lower gave the observed wetting in 50 of 59 pairs, and wrongly said 'wets' in 9 and 'does not wet' in 0, while guessing that metals alone are wetted gets 50. No nitride, silica or passivated face was among these. The search can miss a form's lowest cluster, and the slab, its mesh or a sheet's cell can be too small. A search of twice the effort from another seed, on 25 random pairs whose surface mostly stays intact, ended over 0.1 eV lower for 8 of 129 structures and as much higher for 1 (by at most 1.2 eV, or 11% of that one's binding against free atoms). It found 6 forms that the first hadn't, and missed 3. With a denser mesh (and a metal one layer thicker) or a wider sheet, the binding per atom of 12 clusters of four against free atoms moved by at most 0.09 eV (2%). Heaped less flat moved by at most 0.11 eV (10% of its mean size), but for one case whose new search missed the lowest heap, by 2.0 eV."], "members": [{"member": "Ag", "r²SCAN+rVV10": 0.91, "PBEsol": 0.91, "rev-vdW-DF2": 0.79}, {"member": "Au", "note": "Its own record lists doubts.", "r²SCAN+rVV10": 1.07, "PBEsol": 1.09, "rev-vdW-DF2": 0.95}, {"member": "Co", "note": "A reacted structure lies 0.5 eV lower in r²SCAN+rVV10. In PBEsol and rev-vdW-DF2 its lone adatom is another, from a wider search. Its own record lists doubts.", "r²SCAN+rVV10": 1.63, "PBEsol": 1.84, "rev-vdW-DF2": 1.67}, {"member": "Cu", "r²SCAN+rVV10": 1.16, "PBEsol": 1.16, "rev-vdW-DF2": 0.99}, {"member": "Fe", "note": "In PBEsol and rev-vdW-DF2 its lone adatom is another, from a wider search. Its own record lists doubts.", "r²SCAN+rVV10": 1.56, "PBEsol": 1.74, "rev-vdW-DF2": 1.56}, {"member": "Ir", "note": "Its flat form's atoms differ in height by 1.5 Å, so that form isn't a level layer. A reacted structure lies 0.9 eV lower in r²SCAN+rVV10. Its own record lists doubts.", "r²SCAN+rVV10": 2.57, "PBEsol": 2.69, "rev-vdW-DF2": 2.48}, {"member": "Nb", "note": "Its flat form's atoms differ in height by 0.8 Å, so that form isn't a level layer. A reacted structure lies 4.3 eV lower in r²SCAN+rVV10. Its own record lists doubts.", "r²SCAN+rVV10": 1.87, "PBEsol": 1.92, "rev-vdW-DF2": 1.78}, {"member": "Ni", "note": "Its own record lists doubts.", "r²SCAN+rVV10": 1.44, "PBEsol": 1.59, "rev-vdW-DF2": 1.42}, {"member": "Pd", "note": "Its flat form's atoms differ in height by 0.9 Å, so that form isn't a level layer. Its own record lists doubts.", "r²SCAN+rVV10": 1.32, "PBEsol": 1.39, "rev-vdW-DF2": 1.26}, {"member": "Pt", "note": "Its flat form's atoms differ in height by 1.0 Å, so that form isn't a level layer. Its own record lists doubts.", "r²SCAN+rVV10": 1.64, "PBEsol": 1.72, "rev-vdW-DF2": 1.55}, {"member": "Re", "note": "Its flat form's atoms differ in height by 1.4 Å, so that form isn't a level layer. A reacted structure lies 2.3 eV lower in r²SCAN+rVV10. Its own record lists doubts.", "r²SCAN+rVV10": 2.94, "PBEsol": 2.91, "rev-vdW-DF2": 2.73}, {"member": "Rh", "note": "Its flat form's atoms differ in height by 1.5 Å, so that form isn't a level layer. Its own record lists doubts.", "r²SCAN+rVV10": 2.0, "PBEsol": 2.16, "rev-vdW-DF2": 1.98}, {"member": "Ru", "note": "Its flat form's atoms differ in height by 1.0 Å, so that form isn't a level layer. In PBEsol its lone adatom is another, from a wider search. Its own record lists doubts.", "r²SCAN+rVV10": 2.51, "PBEsol": 2.59, "rev-vdW-DF2": 2.44}, {"member": "W", "note": "Its flat form's atoms differ in height by 1.3 Å, so that form isn't a level layer. A reacted structure lies 1.8 eV lower in r²SCAN+rVV10. Its own record lists doubts.", "r²SCAN+rVV10": 2.93, "PBEsol": 2.78, "rev-vdW-DF2": 2.61}, {"member": "Zn", "r²SCAN+rVV10": 0.47, "PBEsol": 0.53, "rev-vdW-DF2": 0.33}], "agreement": {"margin": 0.04, "all methods": {"on_each_member's_sign": {"agree": 15, "disagree": 0}, "on_each_pair's_order": {"agree": 100, "disagree": 0, "too_close_to_tell": 5}}, "PBEsol against r²SCAN+rVV10": {"on_each_member's_sign": {"agree": 15, "disagree": 0}, "on_each_pair's_order": {"agree": 102, "disagree": 0, "too_close_to_tell": 3}, "mean_difference": 0.0667, "mean_absolute_difference_as_percent_of_the_mean_size": 5.2, "mean_absolute_difference_in_changes_between_members_as_percent_of_their_mean_size": 12.3}, "rev-vdW-DF2 against r²SCAN+rVV10": {"on_each_member's_sign": {"agree": 15, "disagree": 0}, "on_each_pair's_order": {"agree": 100, "disagree": 0, "too_close_to_tell": 5}, "mean_difference": -0.0987, "mean_absolute_difference_as_percent_of_the_mean_size": 6.0, "mean_absolute_difference_in_changes_between_members_as_percent_of_their_mean_size": 11.7}}}]}